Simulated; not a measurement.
{"formula": "La4Zn7Ge6", "space_group": "C2/m", "property": "plasma frequency and Fermi velocity", "method": {"name": "r²SCAN", "program": "The DFT code and BoltzTraP2 26.3.1", "known_error": "In our tests on 28 metals, its plasma frequencies missed the measured ones by 13% in the median and were mostly too high, most of all in the magnets Fe and FeSn, at 1.7 and 2.6 times the measured."}, "notes": ["BoltzTraP2 interpolated the bands from 448 irreducible k-points. The sums over the Fermi surface are at 300 K, without spin–orbit coupling. The plasma frequency is Drude's, unscreened. All electrons are taken to have one mean free path λ, which isn't calculated. Correlations that make electrons heavier are left out."], "values": {"plasma_frequency_eV": 2.29, "rms_fermi_velocity_1e5_m_per_s": 3.48, "resistivity_times_mean_free_path_1e-16_ohm_m2": 35.4, "lowest_plasma_frequency_eV": 1.77, "highest_plasma_frequency_eV": 2.67, "resistivity_times_mean_free_path_along_best_axis_1e-16_ohm_m2": 27.7, "resistivity_times_mean_free_path_along_worst_axis_1e-16_ohm_m2": 51.3}, "structure": {"cell": {"a": 16.394, "b": 4.29, "c": 12.176, "beta": 123.59}, "sites": [["La", "4i", 0.1223, 0, 0.3409], ["La", "4i", 0.2336, 0, 0.1132], ["Zn", "2a", 0, 0, 0], ["Zn", "4i", 0.2062, 0, 0.6627], ["Zn", "4i", 0.4351, 0, 0.1059], ["Zn", "4i", 0.4665, 0, 0.3678], ["Ge", "4i", 0.1039, 0, 0.794], ["Ge", "4i", 0.3525, 0, 0.456], ["Ge", "4i", 0.3913, 0, 0.8572]], "relaxed_in": "r²SCAN", "starting_structure": "a guess, made by putting other elements into another crystal's structure, and relaxing or resizing it with learned potentials"}, "ground_state": {"method": "r²SCAN", "program": "dft", "energy_above_hull_meV_per_atom": 61, "magnetic_order": "none"}, "notes_on_the_results": {"notes": ["The plasma frequency is 2.67 eV along b, 2.33 at 4° from c and 1.77 at 4° from the normal to the bc plane, with a root mean square of 2.29. On their own k-mesh, these sums have 0.35 states per eV and atom at the Fermi level.", "The resistivity times λ is 27.7 × 10⁻¹⁶ Ω m² along b, 34.3 at 5° from c and 51.3 at 5° from the normal to the bc plane, with a harmonic mean of 35.4."]}, "run_times": {"this_property": ["r²SCAN single point with band energies, 5 runs (17 atoms, 135 k-points): from 30 s (bands at 67 k-points) to 83 s (bands at 448 k-points) on 16 vCPUs, summing to 4.4 min.", "BoltzTraP2, band interpolation and Boltzmann transport, 3 runs (17 atoms, 5 bands): from 2 s (67 irreducible k-points) to 3 s (448 irreducible k-points) on 4 vCPUs (Intel Xeon), summing to 7 s.", "Together these used 71 vCPU-minutes."]}}